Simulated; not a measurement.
{"series": "Wet etching by F⁻, with no further water molecules: Si(OH)₃ bound to a bridging C", "what_changes": "the group that leaves", "about": "These values are gathered from the members' own records, and the series may have further members that aren't given here. A pair of members is compared in the methods that have both. The methods disagree on it if two put it in opposite orders, each by more than any stated margin, and it's otherwise too close to tell if one is within that margin. Signs are counted likewise. A percentage is null where the mean size is within the margin. Agreement between methods doesn't show that they're right.", "quantities": [{"quantity": "the free-energy barrier at 25 °C, in kJ/mol, as the largest rise from the separate reactants, their complex or an intermediate", "methods_and_checks": ["Each cluster is a free molecule, whose name gives the bond that breaks after a dash, or as atoms 1 and 2 of its SMILES, and one step's rate isn't a film's etch rate. The functionals' values are def2-TZVPD single points by PySCF 2.15.1, in SMD water unless another continuum is named, on B3LYP-D4's structures, which a learned potential proposed, and with B3LYP-D4's vibrations. Any CCSD(T) is Psi4 1.11's DLPNO, with MP2's correction to the basis limit and ωB97M-V's solvation. The separate reactants are the cluster alone, and the etchant with its waters, each at 1 mol/L but for water, which is pure. Every method's barrier is along the path whose top is the lowest found by ωB97M-V, though it may start from a minimum beside that path, and every method's highest free energy is on that same path, which needn't be the lowest by the other methods. These calculations missed their check against measurements. ωB97M-V's barriers are 13 kJ/mol (17%) off on average for molecules in water, and order 49 of 53 clearly different pairs rightly, but its differences are about as far off as the measured ones are large. Against films' etch rates it's 27 kJ/mol (30%) off for Si, Ge and their compounds, and 44 (54%) too low for metals' oxides. It orders only 24 of 35 clear pairs of films rightly, and wrongly makes nitride faster than silica in dilute HF, and Ge slower than Si in H₂O₂.", "The continuum alone hydrates a small ion too weakly, so with few waters the separate reactants lie too high, by tens of kJ/mol where there are none, and the levels above them are too low. The barrier can still be much higher, with so little water to carry a proton or hydrate the group that leaves."], "members": [{"member": "Si(OH)₃–CH₃", "note": "Associative. Its record lists a doubt.", "ωB97M-V": 112.8, "PBE0-D3(BJ)": 116.8, "r²SCAN-D4": 109.0, "LC-ωPBE-D3(BJ)": 129.0, "CCSD(T)": 109.9, "ωB97M-V in C-PCM": 112.9}, {"member": "Si(OH)₃–CH₂SiH₃", "note": "Associative. Its record lists a doubt.", "ωB97M-V": 85.4, "PBE0-D3(BJ)": 89.4, "r²SCAN-D4": 82.2, "LC-ωPBE-D3(BJ)": 103.7, "CCSD(T)": 81.6, "ωB97M-V in C-PCM": 83.6}], "agreement": {"margin": 4.0, "all methods": {"on_each_member's_sign": {"agree": 2, "disagree": 0}, "on_each_pair's_order": {"agree": 1, "disagree": 0}}, "PBE0-D3(BJ) against ωB97M-V": {"on_each_member's_sign": {"agree": 2, "disagree": 0}, "on_each_pair's_order": {"agree": 1, "disagree": 0}, "mean_difference": 4.0, "mean_absolute_difference_as_percent_of_the_mean_size": 4.0, "mean_absolute_difference_in_changes_between_members_as_percent_of_their_mean_size": 0.0}, "r²SCAN-D4 against ωB97M-V": {"on_each_member's_sign": {"agree": 2, "disagree": 0}, "on_each_pair's_order": {"agree": 1, "disagree": 0}, "mean_difference": -3.5, "mean_absolute_difference_as_percent_of_the_mean_size": 3.5, "mean_absolute_difference_in_changes_between_members_as_percent_of_their_mean_size": 2.2}, "LC-ωPBE-D3(BJ) against ωB97M-V": {"on_each_member's_sign": {"agree": 2, "disagree": 0}, "on_each_pair's_order": {"agree": 1, "disagree": 0}, "mean_difference": 17.2, "mean_absolute_difference_as_percent_of_the_mean_size": 17.4, "mean_absolute_difference_in_changes_between_members_as_percent_of_their_mean_size": 7.7}, "CCSD(T) against ωB97M-V": {"on_each_member's_sign": {"agree": 2, "disagree": 0}, "on_each_pair's_order": {"agree": 1, "disagree": 0}, "mean_difference": -3.35, "mean_absolute_difference_as_percent_of_the_mean_size": 3.4, "mean_absolute_difference_in_changes_between_members_as_percent_of_their_mean_size": 3.3}, "ωB97M-V in C-PCM against ωB97M-V": {"on_each_member's_sign": {"agree": 2, "disagree": 0}, "on_each_pair's_order": {"agree": 1, "disagree": 0}, "mean_difference": -0.85, "mean_absolute_difference_as_percent_of_the_mean_size": 1.0, "mean_absolute_difference_in_changes_between_members_as_percent_of_their_mean_size": 6.9}}}, {"quantity": "the path's highest free energy above the separate reactants at 25 °C, in kJ/mol", "methods_and_checks": ["Each cluster is a free molecule, whose name gives the bond that breaks after a dash, or as atoms 1 and 2 of its SMILES, and one step's rate isn't a film's etch rate. The functionals' values are def2-TZVPD single points by PySCF 2.15.1, in SMD water unless another continuum is named, on B3LYP-D4's structures, which a learned potential proposed, and with B3LYP-D4's vibrations. Any CCSD(T) is Psi4 1.11's DLPNO, with MP2's correction to the basis limit and ωB97M-V's solvation. The separate reactants are the cluster alone, and the etchant with its waters, each at 1 mol/L but for water, which is pure. Every method's barrier is along the path whose top is the lowest found by ωB97M-V, though it may start from a minimum beside that path, and every method's highest free energy is on that same path, which needn't be the lowest by the other methods. These calculations missed their check against measurements. ωB97M-V's barriers are 13 kJ/mol (17%) off on average for molecules in water, and order 49 of 53 clearly different pairs rightly, but its differences are about as far off as the measured ones are large. Against films' etch rates it's 27 kJ/mol (30%) off for Si, Ge and their compounds, and 44 (54%) too low for metals' oxides. It orders only 24 of 35 clear pairs of films rightly, and wrongly makes nitride faster than silica in dilute HF, and Ge slower than Si in H₂O₂.", "The continuum alone hydrates a small ion too weakly, so with few waters the separate reactants lie too high, by tens of kJ/mol where there are none, and the levels above them are too low. The barrier can still be much higher, with so little water to carry a proton or hydrate the group that leaves."], "members": [{"member": "Si(OH)₃–CH₃", "ωB97M-V": 80.0, "PBE0-D3(BJ)": 79.0, "r²SCAN-D4": 65.8, "LC-ωPBE-D3(BJ)": 97.9, "CCSD(T)": 75.0, "ωB97M-V in C-PCM": 80.8}, {"member": "Si(OH)₃–CH₂SiH₃", "ωB97M-V": 51.9, "PBE0-D3(BJ)": 50.5, "r²SCAN-D4": 37.4, "LC-ωPBE-D3(BJ)": 71.9, "CCSD(T)": 45.8, "ωB97M-V in C-PCM": 50.6}], "agreement": {"margin": 4.0, "all methods": {"on_each_member's_sign": {"agree": 2, "disagree": 0}, "on_each_pair's_order": {"agree": 1, "disagree": 0}}, "PBE0-D3(BJ) against ωB97M-V": {"on_each_member's_sign": {"agree": 2, "disagree": 0}, "on_each_pair's_order": {"agree": 1, "disagree": 0}, "mean_difference": -1.2, "mean_absolute_difference_as_percent_of_the_mean_size": 1.8, "mean_absolute_difference_in_changes_between_members_as_percent_of_their_mean_size": 1.4}, "r²SCAN-D4 against ωB97M-V": {"on_each_member's_sign": {"agree": 2, "disagree": 0}, "on_each_pair's_order": {"agree": 1, "disagree": 0}, "mean_difference": -14.4, "mean_absolute_difference_as_percent_of_the_mean_size": 21.8, "mean_absolute_difference_in_changes_between_members_as_percent_of_their_mean_size": 1.1}, "LC-ωPBE-D3(BJ) against ωB97M-V": {"on_each_member's_sign": {"agree": 2, "disagree": 0}, "on_each_pair's_order": {"agree": 1, "disagree": 0}, "mean_difference": 19.0, "mean_absolute_difference_as_percent_of_the_mean_size": 28.7, "mean_absolute_difference_in_changes_between_members_as_percent_of_their_mean_size": 7.5}, "CCSD(T) against ωB97M-V": {"on_each_member's_sign": {"agree": 2, "disagree": 0}, "on_each_pair's_order": {"agree": 1, "disagree": 0}, "mean_difference": -5.55, "mean_absolute_difference_as_percent_of_the_mean_size": 8.4, "mean_absolute_difference_in_changes_between_members_as_percent_of_their_mean_size": 3.9}, "ωB97M-V in C-PCM against ωB97M-V": {"on_each_member's_sign": {"agree": 2, "disagree": 0}, "on_each_pair's_order": {"agree": 1, "disagree": 0}, "mean_difference": -0.25, "mean_absolute_difference_as_percent_of_the_mean_size": 1.6, "mean_absolute_difference_in_changes_between_members_as_percent_of_their_mean_size": 7.5}}}]}